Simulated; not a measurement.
{"material": "Fm-3m Rh(110) on F-43m SiC(110)", "family": "metals on semiconductors and insulators", "design": {"substrate": "SiC", "film": "Rh", "fit": 1}, "method": "One abrupt interface between two stoichiometric slabs in vacuum, at 0 K, with the film strained to the substrate. Indices are on the axes of each space group's standard setting. Each crystal was relaxed beforehand in r²SCAN+rVV10 in VASP. The learned potential PET-MAD ranked its faces and endings, and with D3 chose the arrangement, and but for magnetic metals and some other magnets set the film's thinning and inner displacements and each slab's far face, which DFT holds as they are. r²SCAN+rVV10 in our DFT code (PAW, 480 eV, dipole correction) relaxed up to 6 Å on each side of the interface, and the same atoms of each slab alone, for up to three pairs of endings. The values are those of the pair with the highest work of separation less the cost of its two cuts, which is the potential's less what the bare slabs gain in DFT. Band edges are those of the unstrained bulk crystals in HSE06, plus any spin–orbit shift from r²SCAN in VASP, lined up by the atoms' potentials in each slab's middle, and followed to the interface along any field there.", "check_against_measurements": {"summary": "The barriers were compared with published measurements on 249 pairs, whatever face was measured and with a pair's two barriers related by its measured gap, and were 0.45 eV off for electrons and 0.53 for holes (root mean square), with the largest misses on wide gaps. Their differences between two substrates under one metal beat predicting none, though for electrons only narrowly without the gaps of over 5 eV, but those between two metals on one substrate didn't: they were 0.44 eV off against 0.38, though 70% of those measured at 0.2 eV or more had the right sign. The works were compared with those of 62 pairs, mostly from liquid drops on ceramics or glass and then raised by 28% (the median by which the solid metals' calculated surface energies exceed their liquids' measured surface tensions), and were 0.76 J/m² too high on average, most of all on nitrides, SiC and diamond, and their differences were worse than predicting none (1.04 against 0.54 J/m²). The dipole is unchecked. Where two metals' barriers were calculated to differ by 0.65 eV or more, the measured difference was typically a third of that, so a ranking of metals is the calculation's, and may not hold in real contacts. The 25 electron barriers that were calculated at 0.6 eV or less, with 1.5 eV or more for holes, were 0.5 eV too low on average. About a fifth of the library was added after this comparison: most of its magnets, ordered alloys and semimetals, every crystal of over 24 atoms, and those with Pr, Nd or a noble gas. Eleven electron barriers with those metals, seven of them Cr's, were then 0.77 eV off, or 0.43 without Cr on BN, which was 2.2 eV too low. Three more were stopped unfinished.", "properties": {"electron barrier": {"bar": "missed, with an error in a change of substrate of 0.63 eV, against a bar of 0.40 and 1.31 for predicting no change", "least_change_taken_as_resolved": "0.65 eV"}, "hole barrier": {"bar": "missed, with an error in a change of substrate of 0.80 eV, against a bar of 0.40 and 1.71 for predicting no change", "least_change_taken_as_resolved": "0.8 eV"}}, "failed": {"a barrier's change between two metals on one substrate": "an error of 0.44 eV, against a bar of 0.40 and 0.38 for predicting no change", "work of separation": "an error in a change of 1.04 J/m², against a bar of 0.45 and 0.54 for predicting no change"}}, "known_limit": "Against measurements of liquid metals on crystals with a gap, this method's works of separation did worse than predicting no change. They are those of ideal, clean faces, and can be many times the measured ones, above all on diamond, SiC and nitrides. Our DFT code often warns that a k-mesh, which is shifted off Γ, lacks the crystal's symmetry. For 107 bulk crystals with that warning, the HSE06 gaps were within 0.1 eV of VASP's. Its effect on the slabs is untested.", "warnings": ["Nothing tests how far the two crystals would react in time, or whether this interface could be grown. Other faces, endings or oxygen contents can give very different values."], "caution": "Some of these results are doubtful; see the notes after them.", "substrate": {"formula": "SiC", "space_group": "F-43m", "lattice_lengths_A": [4.35, 4.35, 4.35], "face": "(110)", "cells_in_the_ending": 1, "outer_planes_before_relaxing": "SiC, SiC at 1.5 Å", "on_the_relaxed_bare_face": "each element's outermost atom lies at a depth of 0.0 Å for C and 0.2 Å for Si", "hse06_gap_eV": 2.22, "r2scan_rvv10_gap_without_spin_orbit_coupling_eV": 1.68, "spin_orbit_coupling_included": false, "bare_ionisation_energy_eV": 6.72, "bare_electron_affinity_eV": 4.49}, "film": {"formula": "Rh", "space_group": "Fm-3m", "lattice_lengths_A": [3.795, 3.795, 3.795], "face": "(110)", "cells_in_the_ending": 1, "outer_planes_before_relaxing": "Rh, Rh at 1.3 Å, Rh at 2.7 Å", "note": "The lattice lengths are the unstrained crystal's, and the bare levels the strained film's.", "bare_work_function_eV": 4.57}, "fit": "4 cells of Rh(110) on 3 of SiC(110), with [1-10] along [1-1-2], in 40.1 Å² and 108 atoms; the film is strained by −0.7% and −0.7% in the plane and +0.7% along its normal", "values": {"electron_barrier_eV": 0.94, "hole_barrier_eV": 1.29, "work_of_separation_J_per_m2": 3.86, "shortest_distance_across_A": 2.06, "interface_dipole_eV": -0.86}, "standard_errors": {}, "definitions": {"electron_barrier_eV": "The substrate's conduction edge less the Fermi level.", "hole_barrier_eV": "The Fermi level less the substrate's valence edge.", "work_of_separation_J_per_m2": "The energy to part the interface into two relaxed slabs, with the film still strained.", "shortest_distance_across_A": "The shortest distance between an atom of the substrate and one of the film.", "interface_dipole_eV": "How far joining raises the film's levels against the substrate's, from where a common vacuum level puts them."}, "search": ["the learned potential PET-MAD, with D3's dispersion, relaxed 32 placings, and has a work of separation of 3.83 J/m² for this one", "SiC ends, before relaxing and in one cell of its face, in SiC, SiC at 1.5 Å"], "other_endings": [], "bonding": "shortest distance across 2.06 Å (Rh–C, the film's atom first); contacts within 1.17 times their covalent radii and 0.7 Å of both atoms' shortest: Rh–C 10.0 per nm² at 2.06–2.18 Å, Rh–Si 12.5 per nm² at 2.23–2.87 Å", "structure": {"cell_A": [[3.076, 4.35, 0.0], [-6.152, 4.35, 0.0], [0.0, 0.0, 43.2]], "symbols": "Si C Si C Si C Si C Si C Si C Si C Si C Si C Si C Si C Si C Si C Si C Si C Si C Si C Si C Si C Si C Si C Si C Si C Si C Si C Si C Si C Si C Si C Si C Si C Si C Si C Si C Si C Si C Rh Rh Rh Rh Rh Rh Rh Rh Rh Rh Rh Rh Rh Rh Rh Rh Rh Rh Rh Rh Rh Rh Rh Rh Rh Rh Rh Rh Rh Rh Rh Rh Rh Rh Rh Rh", "substrate_atoms": 72, "positions_from_the_learned_potential_A": [[-1.54, 6.3, 7.2], [-3.08, 5.48, 6.97], [-3.08, 4.35, 8.44], [-4.62, 3.29, 8.47], [-1.54, 6.52, 10.04], [-3.08, 5.43, 10.02], [-3.08, 4.35, 11.56], [-4.62, 3.27, 11.56], [-1.54, 6.53, 13.1], [-3.08, 5.44, 13.1], [-3.08, 4.35, 14.63], [-1.54, 7.61, 14.63], [-1.54, 6.53, 16.17], [-3.08, 5.44, 16.17], [-3.08, 4.35, 17.71], [-1.54, 7.61, 17.71], [-1.54, 6.52, 19.24], [-3.08, 5.44, 19.23], [-3.08, 4.34, 20.76], [-1.54, 7.61, 20.76], [-1.53, 6.49, 22.28], [-3.11, 5.49, 22.27], [-3.13, 4.27, 23.64], [-1.5, 7.52, 23.78], [-4.62, 6.3, 7.2], [-0.0, 1.13, 6.97], [-0.0, 0.0, 8.44], [1.54, 3.29, 8.47], [-4.62, 6.52, 10.04], [-0.0, 1.08, 10.02], [-0.0, 0.0, 11.56], [1.54, 3.27, 11.56], [-4.61, 6.53, 13.1], [0.0, 1.09, 13.1], [-6.15, 4.35, 14.63], [1.54, 3.26, 14.63], [1.54, 2.18, 16.17], [0.0, 1.09, 16.17], [-6.15, 4.35, 17.71], [1.54, 3.26, 17.71], [1.54, 2.18, 19.25], [-0.0, 1.09, 19.25], [-6.15, 4.35, 20.78], [1.54, 3.27, 20.8], [1.53, 2.22, 22.36], [0.01, 1.09, 22.31], [-5.95, 4.38, 23.84], [1.42, 3.26, 23.94], [-1.54, 1.95, 7.2], [-0.0, 5.48, 6.97], [-0.0, 4.35, 8.44], [-1.54, 3.29, 8.47], [-1.54, 2.17, 10.04], [-0.0, 5.43, 10.02], [-0.0, 4.35, 11.56], [-1.54, 3.27, 11.56], [-1.54, 2.18, 13.1], [0.0, 5.44, 13.1], [0.0, 4.35, 14.63], [-1.54, 3.26, 14.63], [-1.54, 2.18, 16.17], [0.0, 5.44, 16.17], [0.0, 4.35, 17.71], [-1.54, 3.26, 17.71], [-1.54, 2.18, 19.26], [-0.0, 5.43, 19.24], [0.0, 4.34, 20.79], [-1.54, 3.26, 20.8], [-1.54, 2.16, 22.38], [0.02, 5.44, 22.3], [-0.08, 4.44, 23.92], [-1.55, 3.34, 23.8], [-0.86, 6.25, 36.23], [-1.63, 1.9, 35.02], [-2.4, 4.08, 33.65], [-1.63, 1.91, 32.28], [-0.86, 6.26, 30.98], [-1.63, 1.9, 29.63], [-0.88, 6.27, 28.22], [-1.62, 1.9, 26.97], [-0.86, 6.25, 25.41], [2.22, 4.08, 36.23], [-4.71, 4.08, 35.02], [0.68, 1.91, 33.65], [-4.71, 4.08, 32.28], [2.21, 4.08, 30.98], [-4.71, 4.08, 29.63], [2.23, 4.07, 28.3], [-4.71, 4.08, 26.91], [2.11, 4.09, 25.72], [-2.4, 4.08, 36.23], [-0.09, 4.08, 35.02], [-0.86, 6.26, 33.65], [-0.09, 4.08, 32.28], [-2.4, 4.08, 30.98], [-0.09, 4.08, 29.63], [-2.42, 4.09, 28.29], [-0.12, 4.11, 27.0], [-2.31, 4.01, 25.7], [0.68, 1.9, 36.23], [-3.17, 6.25, 35.02], [2.22, 4.08, 33.65], [-3.17, 6.26, 32.28], [0.68, 1.91, 30.98], [-3.17, 6.26, 29.63], [0.7, 1.9, 28.24], [-3.15, 6.23, 26.87], [0.72, 1.87, 25.45]], "relaxed_positions_A": [[-1.54, 6.3, 7.2], [-3.08, 5.48, 6.97], [-3.08, 4.35, 8.44], [-4.62, 3.29, 8.47], [-1.54, 6.52, 10.04], [-3.08, 5.43, 10.02], [-3.08, 4.35, 11.56], [-4.62, 3.27, 11.56], [-1.54, 6.53, 13.1], [-3.08, 5.44, 13.1], [-3.08, 4.35, 14.63], [-1.54, 7.61, 14.63], [-1.54, 6.53, 16.17], [-3.08, 5.44, 16.17], [-3.08, 4.35, 17.71], [-1.54, 7.61, 17.71], [-1.54, 6.52, 19.24], [-3.08, 5.44, 19.24], [-3.08, 4.34, 20.77], [-1.54, 7.61, 20.77], [-1.53, 6.5, 22.29], [-3.11, 5.49, 22.28], [-3.12, 4.28, 23.65], [-1.5, 7.52, 23.79], [-4.62, 6.3, 7.2], [-0.0, 1.13, 6.97], [-0.0, 0.0, 8.44], [1.54, 3.29, 8.47], [-4.62, 6.52, 10.04], [-0.0, 1.08, 10.02], [-0.0, 0.0, 11.56], [1.54, 3.27, 11.56], [-4.61, 6.53, 13.1], [0.0, 1.09, 13.1], [-6.15, 4.35, 14.63], [1.54, 3.26, 14.63], [1.54, 2.18, 16.17], [0.0, 1.09, 16.17], [-6.15, 4.35, 17.71], [1.54, 3.26, 17.71], [1.54, 2.18, 19.26], [0.0, 1.09, 19.25], [-6.15, 4.35, 20.78], [1.54, 3.28, 20.8], [1.53, 2.23, 22.37], [0.01, 1.09, 22.32], [-5.89, 4.45, 23.89], [1.36, 3.2, 24.0], [-1.54, 1.95, 7.2], [-0.0, 5.48, 6.97], [-0.0, 4.35, 8.44], [-1.54, 3.29, 8.47], [-1.54, 2.17, 10.04], [-0.0, 5.43, 10.02], [-0.0, 4.35, 11.56], [-1.54, 3.27, 11.56], [-1.54, 2.18, 13.1], [0.0, 5.44, 13.1], [0.0, 4.35, 14.63], [-1.54, 3.26, 14.63], [-1.54, 2.18, 16.17], [0.0, 5.44, 16.17], [0.0, 4.35, 17.71], [-1.54, 3.26, 17.71], [-1.54, 2.18, 19.26], [-0.0, 5.43, 19.25], [0.0, 4.34, 20.8], [-1.54, 3.26, 20.81], [-1.54, 2.16, 22.39], [0.01, 5.43, 22.32], [-0.11, 4.44, 23.94], [-1.57, 3.33, 23.81], [-0.86, 6.25, 36.26], [-1.63, 1.9, 35.05], [-2.4, 4.07, 33.68], [-1.63, 1.9, 32.31], [-0.86, 6.25, 31.01], [-1.62, 1.9, 29.65], [-0.87, 6.26, 28.27], [-1.62, 1.89, 26.98], [-0.87, 6.28, 25.47], [2.22, 4.07, 36.26], [-4.7, 4.07, 35.05], [0.68, 1.9, 33.68], [-4.7, 4.07, 32.31], [2.22, 4.07, 31.01], [-4.71, 4.07, 29.65], [2.22, 4.07, 28.32], [-4.7, 4.08, 26.95], [2.11, 4.08, 25.71], [-2.39, 4.07, 36.26], [-0.09, 4.07, 35.05], [-0.86, 6.25, 33.68], [-0.09, 4.07, 32.31], [-2.4, 4.07, 31.01], [-0.09, 4.08, 29.66], [-2.41, 4.07, 28.32], [-0.11, 4.1, 27.03], [-2.32, 4.02, 25.73], [0.68, 1.9, 36.26], [-3.17, 6.25, 35.05], [2.22, 4.07, 33.68], [-3.17, 6.25, 32.31], [0.68, 1.9, 31.01], [-3.17, 6.25, 29.64], [0.69, 1.89, 28.29], [-3.15, 6.23, 26.92], [0.71, 1.89, 25.53]], "largest_force_eV_per_A": 0.03}, "notes_on_the_results": {"warnings": ["Alone, the slab of SiC has states deep in its gap, as a face that isn't fully reconstructed does. Its bare levels, the dipole and the work may therefore be far from a real surface's, and so may the line-up where the crystals hardly bond."]}, "run_times": ["structure search with the learned potential PET-MAD and D3 (108 atoms): 253 s on 16 vCPUs (AMD EPYC).", "r²SCAN+rVV10 potentials and edges of a bulk crystal in our DFT code (2 atoms): 6 s on 16 vCPUs (Intel Xeon).", "HSE06 band edges of a bulk crystal in our DFT code (2 atoms): 8 s on 16 vCPUs (Intel Xeon).", "r²SCAN+rVV10 relaxation of a slab in our DFT code, 3 runs (36 to 108 atoms): 31 to 155 s each on 16 vCPUs (AMD EPYC, Intel Xeon).", "r²SCAN+rVV10 single point of a slab in our DFT code, 3 runs (36 to 108 atoms): 30 to 127 s each on 16 vCPUs (AMD EPYC)."]}